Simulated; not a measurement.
{"property": "local vibrational modes of a defect", "host": "wurtzite GaN", "formula": "GaN", "defect": "Si on a site of Ga", "symbol": "Si_Ga", "charge": "+1", "space_group_of_the_host": "P6_3mc", "series": ["Local modes of an atom on a site of Ga in wurtzite GaN", "Local modes of Si_Ga in wurtzite GaN, by charge", "Local modes of Si_Ga(+1) across hosts"], "method": "Every value is calculated by DFT, and not measured, in the plane-wave PAW program VASP 6.6.1, and is in the meta-GGA r²SCAN unless it's under another method's name. The cell has 72 sites, on the lattice of r²SCAN in our DFT code, with one mean-value k-point, a cutoff of 500 eV and the PAW files Ga_d_GW, N_GW_new and Si. Its charge has a uniform background, and its forces no correction for that. Each run began with a rough one in PBEsol, from neutral atoms, whose mismatch in charge can set off a BRMIX warning there. The form and spin that it starts from were the lowest at this charge in HSE06, in a search of many sites, shapes and spins in our DFT code, on an earlier build, in which this charge is stable for some Fermi levels. That leaves out states whose carrier spreads into the host's bands. Such a search misses a lower form in about 4% of cases. r²SCAN relaxed that start, and moved the light atom (Si#1) by ±0.02 Å along three axes. The other force constants began as the perfect supercell's in r²SCAN, with guessed springs for new bonds. Those that a local mode needs were then calculated, by further moves along it, until at least 95% of it lay along calculated moves. That analysis is by our own code. To compare methods, the screened hybrid HSE06 and the GGAs PBEsol and RPBE were each set to relax the defect in that cell, and to move it there along the highest of those modes, up to three (only the highest of a degenerate set), allowing for a small change in their shape. All keep that one lattice. Each method's own would change its values. There is no dispersion term, spin–orbit coupling, temperature or zero-point expansion of the lattice.", "lab_check": "For modes of heavier atoms, r²SCAN passed a check against 45 measured lines in semiconductors, with none in an oxide. It found no mode for one. Its harmonic values of the rest were 2.0% off on average and 9% at worst, and its changes between defects in one host were 8% off, with the right sign in 269 of the 270 that were over 3%. HSE06 was about 2% off, and PBEsol and RPBE 3 to 4% too low. Over both H and heavier atoms, 45 isotope shifts were 4.6% off. Most of the measured lines were read in abstracts, reviews and tables, and no mode in a gap of the host's bands was among them.", "known_error": "In 95 defects in oxides, nitrides and other crystals with wide gaps, a cell of about twice this size changed local modes by 0.5% on average and 2.6% at most, but for one that relaxed otherwise. A 2×2×2 k-mesh changed those of about 120 defects by 0.2% on average and 3% at most. Harder PAW files at 950 eV changed 115 defects' modes by 0.5% on average and 7% at most. Moving every atom changed three defects' by at most 0.2%. A mode near a band's edge can count as local in one cell and not in another, and one can be missed if it's weakly localised, above all in a gap, or if it lies mostly on a displaced neighbour. Under 1,000 cm⁻¹ HSE06's values, which come from its forces, are now and then rough. ", "definitions": "A local mode here lies outside the perfect crystal's phonon bands (over 1% above their top, or in a gap and 2.5% clear of them), and has at least 30% of its kinetic energy on the light atoms and their neighbours. The defect's other atoms may have modes of their own, which are given apart, and only where they were calculated and lie over 2% above the bands. The point group is that of the atoms within about 3 Å of the defect, to 0.05 Å. Modes that it makes degenerate are given as one, at their mean, since the cell's shape and its k-points can split them, and can lower the point group too. Wavenumbers are harmonic unless they're called anharmonic, and are for each element's commonest isotope. Whether a mode shows in infrared absorption or Raman scattering isn't calculated. A light atom's force constants and own wavenumbers are with every other atom held, along its three principal axes, and aren't lines of a spectrum. Its quartiles are those of the wavenumbers among which its kinetic energy along that axis is shared once all atoms move. Inside the host's bands these are rough, since they rest mostly on the perfect crystal's force constants, and are no sharp lines. A small v is a vacancy.", "structure_in_r²SCAN": {"shape": "One Si lies on a 4-fold site of Ga, with 4 N at 1.78 to 1.79 Å.", "point_group": "C3v", "atoms_Å": {"Si#1": "0.000 0.000 0.000", "N#2": "-1.454 0.840 -0.588", "N#3": "1.453 0.842 -0.588", "N#4": "0.001 -1.682 -0.588", "N#5": "0.000 -0.001 1.787", "Ga#6": "1.566 2.761 0.007", "Ga#7": "-1.599 -2.744 0.008"}, "largest_force_left_eV/Å": 0.008}, "electrons_in_r²SCAN": {"net_spin_μB": 0, "least_gap_within_one_spin_at_the_k_point_eV": 3.59, "energies_of_other_net_spins_above_it_unrelaxed_eV": {"2 μB": 3.54}}, "top_of_the_host's_phonon_bands_in_r²SCAN": "742 cm⁻¹, from the force constants of a perfect cell of 156 sites. Those lack the long-range field of the longest longitudinal optical waves, which may lie higher, or in a gap. Without that field a gap among the optical bands can also close, and a mode in it then isn't listed.", "local_modes": [{"r²SCAN_wavenumber_cm⁻¹": 777, "degeneracy": 2, "split_in_this_cell_into_cm⁻¹": [777, 776], "lies": "5% above the host's phonon bands, but so near them that the longest longitudinal optical waves, which the cell lacks, may reach it", "shares_of_its_kinetic_energy": {"Si#1": 0.25, "N#3": 0.22, "N#2": 0.22, "N#4": 0.09}, "isotopes_in_r²SCAN": [{"change": "³⁰Si in place of ²⁸Si at Si#1", "wavenumber_cm⁻¹": 770, "shift_cm⁻¹": -6.8}], "by_method_cm⁻¹": {"r²SCAN": 777, "HSE06": 784, "PBEsol": 759, "RPBE": 777}, "methods'_range_as_%_of_their_mean": 3.1}, {"r²SCAN_wavenumber_cm⁻¹": 772, "degeneracy": 1, "lies": "4% above the host's phonon bands, but so near them that the longest longitudinal optical waves, which the cell lacks, may reach it", "motion": "It's mostly a motion of other atoms, with under a tenth of its kinetic energy on Si#1.", "shares_of_its_kinetic_energy": {"N#4": 0.41, "N#2": 0.18, "N#3": 0.17, "Si#1": 0.08}, "moves_for_a_longest_of_1": {"Si#1": "0.01 0.14 0.27", "N#2": "-0.54 0.29 -0.26", "N#3": "0.51 0.28 -0.25", "N#4": "0.00 -0.93 -0.36", "N#5": "0.00 -0.04 0.14"}, "changes_of_bonds_with_those_moves": {"Si#1–N#2": 0.7, "Si#1–N#3": 0.65, "Si#1–N#4": 1.22, "Si#1–N#5": -0.13}, "isotopes_in_r²SCAN": [{"change": "³⁰Si in place of ²⁸Si at Si#1", "wavenumber_cm⁻¹": 772, "shift_cm⁻¹": 0.0}, {"change": "¹⁵N in place of ¹⁴N at N#4", "wavenumber_cm⁻¹": 758, "shift_cm⁻¹": -13.7}], "by_method_cm⁻¹": {"r²SCAN": 772, "HSE06": 776, "PBEsol": 749, "RPBE": 766}, "methods'_range_as_%_of_their_mean": 3.6}, {"r²SCAN_wavenumber_cm⁻¹": 764, "degeneracy": 1, "lies": "3% above the host's phonon bands, but so near them that the longest longitudinal optical waves, which the cell lacks, may reach it", "motion": "It mainly stretches N#5–Si#1.", "shares_of_its_kinetic_energy": {"N#5": 0.57, "Si#1": 0.17}, "moves_for_a_longest_of_1": {"Si#1": "-0.01 0.01 -0.38", "N#2": "-0.08 0.04 0.04", "N#3": "0.09 0.05 0.03", "N#4": "0.00 -0.12 0.03", "N#5": "0.00 -0.01 1.00"}, "changes_of_bonds_with_those_moves": {"Si#1–N#5": 1.38}, "isotopes_in_r²SCAN": [{"change": "³⁰Si in place of ²⁸Si at Si#1", "wavenumber_cm⁻¹": 760, "shift_cm⁻¹": -4.8}, {"change": "¹⁵N in place of ¹⁴N at N#5", "wavenumber_cm⁻¹": 751, "shift_cm⁻¹": -13.7}], "by_method_cm⁻¹": {"r²SCAN": 764, "HSE06": 767, "PBEsol": 742, "RPBE": 759}, "methods'_range_as_%_of_their_mean": 3.3}, {"r²SCAN_wavenumber_cm⁻¹": 397, "degeneracy": 2, "split_in_this_cell_into_cm⁻¹": [398, 397], "lies": "in the gap between the host's phonon bands, from 342 to 538 cm⁻¹", "shares_of_its_kinetic_energy": {"Si#1": 0.42, "N#3": 0.09, "N#2": 0.08, "N#4": 0.08, "N#5": 0.04, "Ga#6": 0.03, "Ga#7": 0.03}, "isotopes_in_r²SCAN": [{"change": "³⁰Si in place of ²⁸Si at Si#1", "wavenumber_cm⁻¹": 392, "shift_cm⁻¹": -5.7}]}, {"r²SCAN_wavenumber_cm⁻¹": 393, "degeneracy": 1, "lies": "in the gap between the host's phonon bands, from 342 to 538 cm⁻¹", "shares_of_its_kinetic_energy": {"Si#1": 0.41, "N#5": 0.12, "N#2": 0.06, "N#4": 0.06, "N#3": 0.05}, "moves_for_a_longest_of_1": {"Si#1": "-0.02 -0.01 -1.00", "N#2": "-0.11 0.05 -0.50", "N#3": "0.08 0.05 -0.51", "N#4": "-0.01 -0.11 -0.50", "N#5": "-0.01 0.00 -0.78"}, "changes_of_bonds_with_those_moves": {"Si#1–N#5": 0.22}, "direction_of_Si#1's_move": "1° from the c axis", "isotopes_in_r²SCAN": [{"change": "³⁰Si in place of ²⁸Si at Si#1", "wavenumber_cm⁻¹": 388, "shift_cm⁻¹": -5.6}, {"change": "¹⁵N in place of ¹⁴N at N#5", "wavenumber_cm⁻¹": 391, "shift_cm⁻¹": -1.8}]}], "light_atoms_in_r²SCAN": [{"atom": "Si#1", "neighbours_Å": {"N#2": 1.779, "N#3": 1.779, "N#4": 1.781, "N#5": 1.787}, "principal_axes": [{"axis": "-1.00 0.09 -0.01", "force_constant_eV/Å²": 30.1, "own_wavenumber_cm⁻¹": 540, "quartiles_cm⁻¹": [400, 400, 780]}, {"axis": "0.09 0.99 -0.05", "force_constant_eV/Å²": 29.9, "own_wavenumber_cm⁻¹": 539, "quartiles_cm⁻¹": [400, 400, 760]}, {"axis": "0.00 0.05 1.00", "force_constant_eV/Å²": 28.7, "own_wavenumber_cm⁻¹": 528, "quartiles_cm⁻¹": [390, 390, 670]}]}], "bonds_by_method_Å": {"mean from Si#1 to N#2, N#3, N#4 and N#5": {"r²SCAN": 1.782, "HSE06": 1.783, "PBEsol": 1.79, "RPBE": 1.782}}, "host_crystal": {"primitive_cell_Å": ["3.1839 0.0000 0.0000", "-1.5920 2.7574 0.0000", "0.0000 0.0000 5.1846"], "supercell_matrices": {"72 sites": [[-2, 1, 1], [2, -1, 1], [3, 3, 1]]}}, "run_times": ["r²SCAN relaxation, force constants and local modes, in VASP, in the small cell (72 atoms): 3,696 s on 16 vCPUs (Intel Xeon).", "HSE06 relaxation and displacements, in VASP, in the small cell (72 atoms): 2,066 s on 32 vCPUs (AMD EPYC).", "PBEsol relaxation and displacements, in VASP, in the small cell (72 atoms): 590 s on 16 vCPUs (AMD EPYC).", "RPBE relaxation and displacements, in VASP, in the small cell (72 atoms): 735 s on 16 vCPUs (AMD EPYC).", "r²SCAN single point at another spin, in VASP, in the small cell (72 atoms): 192 s on 16 vCPUs (AMD EPYC)."]}